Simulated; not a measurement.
{"formula": "Ba2Zn3Si4", "space_group": "C2/m", "property": "Bader charges", "method": {"name": "r²SCAN, with Bader's analysis of the density", "program": "our DFT code", "known_error": "In our tests on over 100 crystals, our DFT code's and VASP's mean charges of an element differed by 0.01 e in the median, and by about 0.3 e at most, in perchlorates, where our DFT code's match a calculation with all the electrons."}, "notes": ["Sites are numbered by element in the order of the structure's list, and are given only where an element's atoms differ by 0.05 e or more.", "A Bader charge is not an oxidation state: in a salt it's usually smaller, and in an alloy it also counts how the atoms share the space.", "Our own script averages the atoms' charges, and gives any maximum of the density on a bond between two like atoms of a non-metal or metalloid to those atoms.", "Electrons between the atoms, as in an electride, count as an atom's unless the density has a maximum there."], "structure": {"cell": {"a": 11.4, "b": 4.461, "c": 15.294, "beta": 95.44}, "sites": [["Ba", "4i", 0.0643, 0, 0.3673], ["Ba", "4i", 0.1644, 0, 0.0932], ["Zn", "4i", 0.103, 0, 0.8439], ["Zn", "4i", 0.2162, 0, 0.5695], ["Zn", "4i", 0.3431, 0, 0.2987], ["Si", "4i", 0.2659, 0, 0.7412], ["Si", "4i", 0.3943, 0, 0.4687], ["Si", "4i", 0.4387, 0, 0.0585], ["Si", "4i", 0.477, 0, 0.7921]], "relaxed_in": "r²SCAN", "starting_structure": "a guess, made by putting other elements into another crystal's structure, and relaxing or resizing it with learned potentials"}, "values": {"mean_charges_e": {"Ba": 1.2, "Zn": 0.11, "Si": -0.68}, "charges_of_unlike_sites_e": {"Si1": -0.68, "Si2": -0.73, "Si3": -0.67, "Si4": -0.64}, "mean_basin_volumes_Å3": {"Ba": 25.2, "Zn": 17.1, "Si": 23.0}}, "ground_state": {"method": "r²SCAN", "program": "our DFT code", "energy_above_hull_meV_per_atom": 36, "magnetic_order": "none"}, "run_times": {"this_property": ["Our DFT code, r²SCAN single point with Bader charges (18 atoms, 288 k-points): 33 s on 16 vCPUs (AMD EPYC)."]}}